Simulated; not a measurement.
{"formula": "InCmCl6", "space_group": "C2", "property": "magnetic ground state among collinear orders", "method": {"name": "r²SCAN+rVV10", "program": "dft", "known_error": "On compounds of Ce, Yb and the actinides in our tests, it told rightly whether a magnet has a net moment or is an antiferromagnet in 29 of 41, and gave moments to 30 of 43 that have no magnetic order."}, "notes": ["The moments are spins alone, and a site's is that within a sphere whose radius is about 0.4 of its atom's shortest bond.", "The values with spin–orbit coupling rest on a further run, with no atom moved and the spins started along c. All the others leave it out.", "Nearly all the compounds of Cm from which the hull is built are copies of like elements' compounds, so a missing competing phase is likelier than usual.", "The gap of a halide in r²SCAN+rVV10 is typically 25 to 35% too narrow, by our tests.", "With spin–orbit coupling a gap in r²SCAN+rVV10 is usually too narrow, so it needn't be nearer the real one than the gap without."], "caution": "Some of these results are doubtful; see the notes after them.", "structure": {"cell": {"a": 6.726, "b": 11.645, "c": 6.295, "beta": 110.82}, "sites": [["In", "2a", 0, 0, 0], ["Cm", "2a", 0, 0.3317, 0], ["Cl", "4c", 0.228, 0.1555, 0.2536], ["Cl", "4c", 0.2288, 0.9968, 0.7577], ["Cl", "4c", 0.2419, 0.847, 0.2486]], "relaxed_in": "r²SCAN+rVV10", "starting_structure": "a guess, made by putting other elements into another crystal's structure, with its cell estimated from like compounds, by learned potentials and a fit to DFT's volumes"}, "values": {"magnetic_order": "ferromagnetic", "kind_of_order_is_decided_in_this_method": false, "net_moment_μB_per_formula_unit": 7.0, "magnetisation_T": 0.35, "site_moments_μB": {"Cm": 6.68}, "with_spin_orbit": {"sizes_of_spin_moments_μB": {"Cm": 6.51}, "net_spin_moment_μB_per_formula_unit": 6.84}, "without_it_on_the_same_k_points": {"sizes_of_spin_moments_μB": {"Cm": 6.68}, "net_spin_moment_μB_per_formula_unit": 7.0}, "list_of_orders": [{"order": "spins opposed in all of the Cm–Cm pairs at 6.29 Å, 2/3 at 6.72 Å and all at 7.40 Å", "energy_meV_per_magnetic_atom": -0.1}, {"order": "spins opposed in none of the Cm–Cm pairs at 6.29 Å, 2/3 at 6.72 Å and all at 7.40 Å", "energy_meV_per_magnetic_atom": -0.1}, {"order": "spins opposed in all of the Cm–Cm pairs at 6.29 Å, 2/3 at 6.72 Å and none at 7.40 Å", "energy_meV_per_magnetic_atom": -0.1}, {"order": "spins opposed in none of the Cm–Cm pairs at 6.29 Å, 2/3 at 6.72 Å and none at 7.40 Å", "energy_meV_per_magnetic_atom": -0.1}, {"order": "parallel spins", "energy_meV_per_magnetic_atom": 0}]}, "ground_state": {"method": "r²SCAN+rVV10", "program": "dft", "energy_above_hull_meV_per_atom": 68}, "notes_on_the_results": {"notes": ["By their coarse meshes of k-points, the list's energies can be several meV off.", "The lowest orders that were compared lie within 1 meV per magnetic atom of each other, so in this method the crystal would order only below about 10 K, if at all, unless other pairs of spins couple more strongly.", "The magnetic order is undecided, since the lowest states are too close to rank with confidence. One of them has opposed spins and no net moment, and the values are for another.", "No state is clearly lower than this one, of those found from ten collinear starts. The list's distances and energies, per Cm, are from rougher runs with fewer k-points, on the structure relaxed from parallel spins. With the full k-points, and relaxed only where that promised a gain, the best other state lies 0.1 meV per Cm lower. That is so slight that parallel spins are shown by convention. The gap depends on the order: in r²SCAN+rVV10 and on the same k-points, another state, with opposed spins and no net moment, has a gap that is 0.08 eV wider. In the rougher runs, an opposed order at −0.1 meV per Cm has a gap in r²SCAN+rVV10 that is 0.16 eV wider than parallel spins'. The list leaves out further states, from −0.1 up."]}}